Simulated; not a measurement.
{"formula": "SrTi3Bi4", "space_group": "Fmmm", "property": "plasma frequency and Fermi velocity", "method": {"name": "r²SCAN+rVV10", "program": "The DFT code and BoltzTraP2 26.3.1", "known_error": "In our tests on 28 metals, its plasma frequencies missed the measured ones by 13% in the median and were mostly too high, most of all in the magnets Fe and FeSn, at 1.7 and 2.6 times the measured."}, "notes": ["BoltzTraP2 interpolated the bands from 312 irreducible k-points. The sums over the Fermi surface are at 300 K, without spin–orbit coupling. The plasma frequency is Drude's, unscreened. All electrons are taken to have one mean free path λ, which isn't calculated. Correlations that make electrons heavier are left out."], "structure": {"cell": {"a": 5.981, "b": 10.382, "c": 25.705}, "sites": [["Sr", "8i", 0, 0, 0.1962], ["Ti", "8i", 0, 0, 0.4113], ["Ti", "16j", 0.25, 0.25, 0.0907], ["Bi", "8h", 0, 0.3311, 0], ["Bi", "8i", 0, 0, 0.0662], ["Bi", "16m", 0, 0.1629, 0.3202]], "relaxed_in": "r²SCAN+rVV10", "starting_structure": "a guess, made by putting other elements into another crystal's structure, and relaxing or resizing it with learned potentials"}, "values": {"plasma_frequency_eV": 2.39, "rms_fermi_velocity_1e5_m_per_s": 4.06, "resistivity_times_mean_free_path_1e-16_ohm_m2": 35.4, "lowest_plasma_frequency_eV": 0.53, "highest_plasma_frequency_eV": 2.92, "resistivity_times_mean_free_path_along_best_axis_1e-16_ohm_m2": 23.9, "resistivity_times_mean_free_path_along_worst_axis_1e-16_ohm_m2": 653}, "ground_state": {"method": "r²SCAN+rVV10", "program": "dft", "energy_above_hull_meV_per_atom": 0, "magnetic_order": "none"}, "notes_on_the_results": {"notes": ["The plasma frequency is 2.92 eV along a, 2.88 along b and 0.53 along c, with a root mean square of 2.39. On their own k-mesh, these sums have 0.33 states per eV and atom at the Fermi level.", "The resistivity times λ is 23.9 × 10⁻¹⁶ Ω m² along a, 24.2 along b and 653 along c, with a harmonic mean of 35.4."]}, "run_times": {"this_property": ["r²SCAN+rVV10 single point with band energies, 5 runs (16 atoms, 120 k-points): from 29 s (bands at 48 k-points) to 3.0 min (bands at 320 k-points) on 16 vCPUs (Intel Xeon), summing to 7.8 min.", "BoltzTraP2, band interpolation and Boltzmann transport, 3 runs (16 atoms): from 2 s (7 bands, 48 irreducible k-points) to 3 s (8 bands, 312 irreducible k-points) on 4 vCPUs (AMD EPYC), summing to 7 s.", "Together these used 2.1 vCPU-hours."]}}